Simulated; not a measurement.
{"material": "Ama2 Sr₂SnS₄(100) on R-3m Sb₂Te₃(0001)", "family": "junctions of semiconductors and insulators", "design": {"substrate": "Sb2Te3", "film": "Sr2SnS4", "fit": 1}, "method": "One abrupt interface between two stoichiometric slabs in vacuum, at 0 K, with the film strained to the substrate. Indices are on the axes of each space group's standard setting. Each crystal was relaxed beforehand in r²SCAN+rVV10 in VASP. The learned potential PET-MAD ranked its faces and endings, and with D3 chose the arrangement, and but for magnetic metals and some other magnets set the film's thinning and inner displacements and each slab's far face, which DFT holds as they are. r²SCAN+rVV10 in our DFT code (PAW, 480 eV, dipole correction) relaxed up to 6 Å on each side of the interface, and the same atoms of each slab alone, for up to three pairs of endings. The values are those of the pair with the highest work of separation less the cost of its two cuts, which is the potential's less what the bare slabs gain in DFT. Band edges are those of the unstrained bulk crystals in HSE06, plus any spin–orbit shift, lined up by the atoms' potentials in each slab's middle, and followed to the interface along any field there. The spin–orbit shifts of Sb₂Te₃ are HSE06's own, on that build. They're how far the whole zone's edges move, against the mean potential, when the coupling is turned on. The spin–orbit shifts of Sr₂SnS₄ are from r²SCAN in VASP.", "check_against_measurements": {"summary": "The valence offsets were compared with published measurements on 103 pairs, whatever face was measured, and the conduction offsets on 40, many of them derived from measured gaps. They were 0.91 and 0.93 eV off (root mean square). Half of the valence offsets were within 0.38 eV, but 19 missed by over 1 eV, and the worst by 3.9 eV. Sorted afterwards, those with a face that is said to be made neutral by a partly filled plane, or with a warning of a field, did no better than predicting no change, and those with a gap of over 6 eV were about 1.2 eV off. The work and the dipole are unchecked. About a fifth of the library was added after this comparison: most of its magnets, ordered alloys and semimetals, every crystal of over 24 atoms, and those with Pr, Nd or a noble gas.", "properties": {"valence offset": {"bar": "missed, with a mean error in a change of 0.92 eV, against a bar of 0.35 and 1.76 for predicting no change", "least_change_taken_as_resolved": "0.95 eV"}, "conduction offset": {"bar": "missed, with a mean error in a change of 0.70 eV, against a bar of 0.35 and 1.42 for predicting no change", "least_change_taken_as_resolved": "0.95 eV"}}}, "known_limit": "Our DFT code often warns that a k-mesh, which is shifted off Γ, lacks the crystal's symmetry. For 107 bulk crystals with that warning, the HSE06 gaps were within 0.1 eV of VASP's. Its effect on the slabs is untested.", "warnings": ["Nothing tests how far the two crystals would react in time, or whether this interface could be grown. Other faces, endings or oxygen contents can give very different values."], "caution": "Some of these results are doubtful; see the notes after them.", "substrate": {"formula": "Sb2Te3", "space_group": "R-3m", "lattice_lengths_A": [4.282, 4.282, 31.137], "face": "(0001)", "cells_in_the_ending": 1, "outer_planes_before_relaxing": "Te, Sb at 1.7 Å", "on_the_relaxed_bare_face": "each element's outermost atom lies at a depth of 0.0 Å for Te and 1.7 Å for Sb", "hse06_gap_eV": null, "r2scan_rvv10_gap_without_spin_orbit_coupling_eV": 0.32, "spin_orbit_coupling_included": true, "bare_ionisation_energy_eV": null, "bare_electron_affinity_eV": null}, "film": {"formula": "Sr2SnS4", "space_group": "Ama2", "lattice_lengths_A": [9.994, 10.327, 7.275], "face": "(100)", "cells_in_the_ending": 2, "outer_planes_before_relaxing": "Sr, S₂ at 0.5 Å, Sr₂Sn₂S₄ at 2.5 Å", "on_the_relaxed_bare_face": "each element's outermost atom lies at a depth of 0.0 Å for Sr, 0.1 Å for S and 1.9 Å for Sn", "note": "The lattice lengths are the unstrained crystal's, and the bare levels the strained film's.", "hse06_gap_eV": 3.58, "r2scan_rvv10_gap_without_spin_orbit_coupling_eV": 3.03, "spin_orbit_coupling_included": true, "bare_ionisation_energy_eV": 5.75, "bare_electron_affinity_eV": 2.16}, "fit": "4 cells of Sr₂SnS₄(100) on 10 of Sb₂Te₃(0001), with [001] along [10-10], in 158.8 Å² and 262 atoms; the film is strained by +3.7% and +1.9% in the plane and −2.4% along its normal", "values": {"valence_offset_eV": null, "conduction_offset_eV": null, "work_of_separation_J_per_m2": 0.27, "shortest_distance_across_A": 3.24, "interface_dipole_eV": -0.27, "alignment": null}, "standard_errors": {}, "definitions": {"valence_offset_eV": "The film's valence edge less the substrate's.", "conduction_offset_eV": "The film's conduction edge less the substrate's.", "work_of_separation_J_per_m2": "The energy to part the interface into two relaxed slabs, with the film still strained.", "shortest_distance_across_A": "The shortest distance between an atom of the substrate and one of the film.", "interface_dipole_eV": "How far joining raises the film's levels against the substrate's, from where a common vacuum level puts them."}, "search": ["the learned potential PET-MAD, with D3's dispersion, relaxed 32 placings, and has a work of separation of 0.30 J/m² for this one", "Sb₂Te₃ ends, before relaxing and in one cell of its face, in Te, Sb at 1.7 Å", "Sr₂SnS₄(100) is made neutral by a partly filled outer plane, and ends, before relaxing and in 2 cells of its face, in Sr, S₂ at 0.5 Å, Sr₂Sn₂S₄ at 2.5 Å"], "other_endings": [], "bonding": "shortest distance across 3.24 Å (Sr–Te, the film's atom first); contacts within 1.17 times their covalent radii and 0.7 Å of both atoms' shortest: Sr–Te 2.5 per nm² at 3.24–3.63 Å", "structure": {"cell_A": [[0.0, 7.417, 0.0], [-21.41, 0.0, 0.0], [0.0, 0.0, 64.0]], "symbols": "Te Sb Te Sb Te Te Sb Te Sb Te Te Sb Te Sb Te Te Sb Te Sb Te Te Sb Te Sb Te Te Sb Te Sb Te Te Sb Te Sb Te Te Sb Te Sb Te Te Sb Te Sb Te Te Sb Te Sb Te Te Sb Te Sb Te Te Sb Te Sb Te Te Sb Te Sb Te Te Sb Te Sb Te Te Sb Te Sb Te Te Sb Te Sb Te Te Sb Te Sb Te Te Sb Te Sb Te Te Sb Te Sb Te Te Sb Te Sb Te Te Sb Te Sb Te Te Sb Te Sb Te Te Sb Te Sb Te Te Sb Te Sb Te Te Sb Te Sb Te Te Sb Te Sb Te Te Sb Te Sb Te Te Sb Te Sb Te Te Sb Te Sb Te Te Sb Te Sb Te Sr S S Sr Sn S S Sr Sn S S S S Sr Sr S S Sr Sn S S Sr Sn S S S S Sr Sr S S Sr Sn S S Sr Sn S S S S Sr Sr S S Sr Sn S S Sr Sn S S S S Sr Sr S S Sr Sn S S Sr Sn S S S S Sr Sr S S Sr Sn S S Sr Sn S S S S Sr Sr S S Sr Sn S S Sr Sn S S S S Sr Sr S S Sr Sn S S Sr Sn S S S S Sr", "substrate_atoms": 150, "positions_from_the_learned_potential_A": [[-17.12, 0.0, 7.34], [-14.98, 1.24, 9.03], [-17.13, 2.47, 11.0], [-14.99, 3.71, 12.97], [-14.99, 1.24, 14.67], [-17.13, 2.47, 17.7], [-17.13, 0.0, 19.4], [-14.99, 1.24, 21.38], [-17.13, 2.47, 23.35], [-14.99, 3.71, 25.05], [-14.99, 1.24, 28.08], [-17.13, 2.47, 29.78], [-17.13, 0.01, 31.75], [-14.95, 1.3, 33.73], [-17.1, 2.49, 35.45], [-19.26, 3.71, 7.34], [-17.12, 4.95, 9.03], [-19.27, 6.18, 11.0], [-17.13, 7.42, 12.97], [-17.13, 4.94, 14.67], [-19.27, 6.18, 17.7], [-19.27, 3.71, 19.4], [-17.13, 4.94, 21.38], [-19.27, 6.18, 23.35], [-17.13, 7.42, 25.05], [-17.13, 4.94, 28.08], [-19.27, 6.18, 29.78], [-19.29, 3.71, 31.71], [-17.14, 4.95, 33.65], [-19.24, 6.24, 35.43], [-12.84, 0.0, 7.34], [-10.7, 1.24, 9.03], [-12.84, 2.47, 11.0], [-10.71, 3.71, 12.97], [-10.71, 1.24, 14.67], [-12.85, 2.47, 17.7], [-12.85, 0.0, 19.4], [-10.71, 1.24, 21.38], [-12.85, 2.47, 23.35], [-10.71, 3.71, 25.05], [-10.71, 1.24, 28.08], [-12.85, 2.47, 29.78], [-12.86, 7.4, 31.75], [-10.73, 1.17, 33.74], [-12.83, 2.46, 35.48], [-14.98, 3.71, 7.34], [-12.84, 4.95, 9.03], [-14.99, 6.18, 11.0], [-12.85, 7.42, 12.97], [-12.85, 4.94, 14.67], [-14.99, 6.18, 17.7], [-14.99, 3.71, 19.4], [-12.85, 4.94, 21.38], [-14.99, 6.18, 23.35], [-12.85, 7.42, 25.05], [-12.85, 4.94, 28.08], [-14.99, 6.18, 29.78], [-14.99, 3.7, 31.75], [-12.78, 4.86, 33.71], [-14.96, 6.13, 35.29], [-8.56, 0.0, 7.34], [-6.42, 1.24, 9.03], [-8.56, 2.47, 11.0], [-6.42, 3.71, 12.97], [-6.42, 1.24, 14.67], [-8.56, 2.47, 17.7], [-8.56, 0.0, 19.4], [-6.42, 1.24, 21.38], [-8.56, 2.47, 23.35], [-6.42, 3.71, 25.05], [-6.42, 1.24, 28.08], [-8.56, 2.47, 29.78], [-8.57, 7.42, 31.75], [-6.43, 1.36, 33.65], [-8.56, 2.43, 35.37], [-10.7, 3.71, 7.34], [-8.56, 4.95, 9.03], [-10.7, 6.18, 11.0], [-8.56, 7.42, 12.97], [-8.56, 4.94, 14.67], [-10.71, 6.18, 17.7], [-10.71, 3.71, 19.4], [-8.56, 4.94, 21.38], [-10.71, 6.18, 23.35], [-8.56, 7.42, 25.05], [-8.56, 4.94, 28.08], [-10.71, 6.18, 29.78], [-10.71, 3.68, 31.72], [-8.64, 4.94, 33.7], [-10.72, 6.16, 35.45], [-4.28, 0.0, 7.34], [-2.14, 1.24, 9.03], [-4.28, 2.47, 11.0], [-2.14, 3.71, 12.97], [-2.14, 1.24, 14.67], [-4.28, 2.47, 17.7], [-4.28, 0.0, 19.4], [-2.14, 1.24, 21.38], [-4.28, 2.47, 23.35], [-2.14, 3.71, 25.05], [-2.14, 1.24, 28.08], [-4.28, 2.47, 29.78], [-4.27, 0.0, 31.72], [-2.1, 1.2, 33.79], [-4.35, 2.54, 35.48], [-6.42, 3.71, 7.34], [-4.28, 4.95, 9.03], [-6.42, 6.18, 11.0], [-4.28, 7.42, 12.97], [-4.28, 4.94, 14.67], [-6.42, 6.18, 17.7], [-6.42, 3.71, 19.4], [-4.28, 4.94, 21.38], [-6.42, 6.18, 23.35], [-4.28, 7.42, 25.05], [-4.28, 4.94, 28.08], [-6.42, 6.18, 29.78], [-6.42, 3.74, 31.73], [-4.24, 4.95, 33.73], [-6.49, 6.25, 35.25], [-21.41, 0.0, 7.34], [-19.27, 1.24, 9.03], [-21.41, 2.47, 11.0], [-19.27, 3.71, 12.97], [-19.27, 1.24, 14.67], [-21.41, 2.47, 17.7], [-21.41, 0.0, 19.4], [-19.27, 1.24, 21.38], [-0.0, 2.47, 23.35], [-19.27, 3.71, 25.05], [-19.27, 1.24, 28.08], [-21.41, 2.47, 29.78], [-0.01, 0.01, 31.82], [-19.29, 1.24, 33.75], [-0.02, 2.43, 35.5], [-2.14, 3.71, 7.34], [-21.41, 4.95, 9.03], [-2.14, 6.18, 11.0], [-0.0, 7.42, 12.97], [-0.0, 4.94, 14.67], [-2.14, 6.18, 17.7], [-2.14, 3.71, 19.4], [-0.0, 4.94, 21.38], [-2.14, 6.18, 23.35], [-0.0, 7.42, 25.05], [-21.41, 4.94, 28.08], [-2.14, 6.18, 29.78], [-2.12, 3.7, 31.8], [-0.04, 4.88, 33.79], [-2.11, 6.14, 35.49], [-1.16, 1.41, 56.66], [-3.33, 3.41, 56.39], [-9.09, 0.36, 56.58], [-9.48, 5.58, 54.52], [-3.4, 5.21, 54.79], [-10.87, 3.03, 54.63], [-1.58, 6.83, 54.65], [-4.73, 1.81, 54.26], [-8.76, 1.81, 54.71], [-5.4, 6.5, 54.99], [-7.1, 3.51, 54.77], [-3.52, 4.06, 52.67], [-8.7, 0.42, 52.73], [-0.97, 1.46, 52.26], [-6.26, 5.3, 52.33], [-9.18, 4.05, 51.74], [-3.83, 0.34, 51.74], [-2.94, 5.54, 49.82], [-9.25, 5.48, 49.82], [-1.74, 2.92, 49.82], [-11.0, 7.13, 49.82], [-8.3, 1.84, 49.82], [-3.9, 1.78, 49.82], [-7.09, 6.63, 49.82], [-5.65, 3.43, 49.82], [-9.18, 4.05, 47.9], [-3.83, 0.34, 47.9], [-0.95, 1.48, 47.38], [-6.3, 5.19, 47.38], [-3.41, 4.05, 46.86], [-8.76, 0.34, 46.86], [-9.64, 5.54, 44.94], [-3.35, 5.48, 44.94], [-10.86, 2.92, 44.94], [-1.6, 7.13, 44.94], [-4.28, 1.83, 44.94], [-8.7, 1.77, 44.94], [-5.5, 6.62, 44.94], [-6.95, 3.42, 44.94], [-3.37, 4.01, 43.03], [-8.81, 0.34, 43.04], [-0.98, 1.65, 42.39], [-6.27, 5.12, 42.49], [-9.25, 4.09, 42.08], [-3.65, 0.31, 42.13], [-2.42, 5.52, 40.54], [-9.22, 5.48, 40.11], [-1.95, 2.78, 39.69], [-10.9, 7.16, 40.02], [-8.53, 1.78, 40.25], [-3.91, 1.45, 40.02], [-7.1, 6.66, 40.11], [-5.78, 2.96, 40.28], [-8.94, 4.0, 38.26], [-3.93, 7.03, 38.46], [-6.04, 4.88, 38.16], [-11.87, 1.41, 56.66], [-14.03, 3.41, 56.39], [-19.8, 0.36, 56.58], [-20.18, 5.58, 54.52], [-14.1, 5.21, 54.79], [-0.16, 3.03, 54.63], [-12.28, 6.83, 54.65], [-15.43, 1.81, 54.26], [-19.47, 1.81, 54.71], [-16.11, 6.5, 54.99], [-17.81, 3.51, 54.77], [-14.22, 4.06, 52.67], [-19.41, 0.42, 52.73], [-11.68, 1.46, 52.26], [-16.96, 5.3, 52.33], [-19.88, 4.05, 51.74], [-14.53, 0.34, 51.74], [-13.65, 5.54, 49.82], [-19.95, 5.48, 49.82], [-12.45, 2.92, 49.82], [-0.29, 7.13, 49.82], [-19.0, 1.84, 49.82], [-14.6, 1.78, 49.82], [-17.8, 6.63, 49.82], [-16.35, 3.43, 49.82], [-19.88, 4.05, 47.9], [-14.53, 0.34, 47.9], [-11.65, 1.48, 47.38], [-17.0, 5.19, 47.38], [-14.12, 4.05, 46.86], [-19.47, 0.34, 46.86], [-20.34, 5.54, 44.94], [-14.05, 5.48, 44.94], [-0.15, 2.92, 44.94], [-12.3, 7.13, 44.94], [-14.99, 1.83, 44.94], [-19.41, 1.77, 44.94], [-16.21, 6.62, 44.94], [-17.65, 3.42, 44.94], [-14.11, 4.02, 43.04], [-19.5, 0.36, 43.02], [-11.7, 1.59, 42.44], [-16.98, 5.18, 42.48], [-20.0, 4.16, 42.04], [-14.46, 0.39, 42.11], [-13.34, 5.51, 40.48], [-19.89, 5.55, 40.05], [-12.5, 2.82, 39.79], [-0.11, 7.28, 39.92], [-19.08, 1.87, 40.28], [-14.54, 1.59, 40.0], [-17.76, 6.71, 40.07], [-16.32, 3.25, 40.09], [-19.66, 3.99, 38.26], [-14.65, 7.23, 38.4], [-16.88, 5.11, 37.9]], "relaxed_positions_A": [[-17.12, 0.0, 7.34], [-14.98, 1.24, 9.03], [-17.13, 2.47, 11.0], [-14.99, 3.71, 12.97], [-14.99, 1.24, 14.67], [-17.13, 2.47, 17.7], [-17.13, 0.0, 19.4], [-14.99, 1.24, 21.38], [-17.13, 2.47, 23.35], [-14.99, 3.71, 25.05], [-14.99, 1.24, 28.08], [-17.13, 2.47, 29.78], [-17.14, 0.01, 31.77], [-14.95, 1.29, 33.75], [-17.09, 2.48, 35.46], [-19.26, 3.71, 7.34], [-17.12, 4.95, 9.03], [-19.27, 6.18, 11.0], [-17.13, 7.42, 12.97], [-17.13, 4.94, 14.67], [-19.27, 6.18, 17.7], [-19.27, 3.71, 19.4], [-17.13, 4.94, 21.38], [-19.27, 6.18, 23.35], [-17.13, 7.42, 25.05], [-17.13, 4.94, 28.08], [-19.27, 6.18, 29.78], [-19.29, 3.7, 31.71], [-17.13, 4.95, 33.67], [-19.25, 6.23, 35.45], [-12.84, 0.0, 7.34], [-10.7, 1.24, 9.03], [-12.84, 2.47, 11.0], [-10.71, 3.71, 12.97], [-10.71, 1.24, 14.67], [-12.85, 2.47, 17.7], [-12.85, 0.0, 19.4], [-10.71, 1.24, 21.38], [-12.85, 2.47, 23.35], [-10.71, 3.71, 25.05], [-10.71, 1.24, 28.08], [-12.85, 2.47, 29.78], [-12.85, 7.4, 31.76], [-10.72, 1.16, 33.78], [-12.83, 2.44, 35.5], [-14.98, 3.71, 7.34], [-12.84, 4.95, 9.03], [-14.99, 6.18, 11.0], [-12.85, 7.42, 12.97], [-12.85, 4.94, 14.67], [-14.99, 6.18, 17.7], [-14.99, 3.71, 19.4], [-12.85, 4.94, 21.38], [-14.99, 6.18, 23.35], [-12.85, 7.42, 25.05], [-12.85, 4.94, 28.08], [-14.99, 6.18, 29.78], [-14.98, 3.69, 31.77], [-12.79, 4.86, 33.74], [-14.96, 6.12, 35.32], [-8.56, 0.0, 7.34], [-6.42, 1.24, 9.03], [-8.56, 2.47, 11.0], [-6.42, 3.71, 12.97], [-6.42, 1.24, 14.67], [-8.56, 2.47, 17.7], [-8.56, 0.0, 19.4], [-6.42, 1.24, 21.38], [-8.56, 2.47, 23.35], [-6.42, 3.71, 25.05], [-6.42, 1.24, 28.08], [-8.56, 2.47, 29.78], [-8.57, 7.41, 31.76], [-6.43, 1.36, 33.65], [-8.55, 2.42, 35.39], [-10.7, 3.71, 7.34], [-8.56, 4.95, 9.03], [-10.7, 6.18, 11.0], [-8.56, 7.42, 12.97], [-8.56, 4.94, 14.67], [-10.71, 6.18, 17.7], [-10.71, 3.71, 19.4], [-8.56, 4.94, 21.38], [-10.71, 6.18, 23.35], [-8.56, 7.42, 25.05], [-8.56, 4.94, 28.08], [-10.71, 6.18, 29.78], [-10.71, 3.67, 31.73], [-8.63, 4.93, 33.72], [-10.71, 6.14, 35.49], [-4.28, 0.0, 7.34], [-2.14, 1.24, 9.03], [-4.28, 2.47, 11.0], [-2.14, 3.71, 12.97], [-2.14, 1.24, 14.67], [-4.28, 2.47, 17.7], [-4.28, 0.0, 19.4], [-2.14, 1.24, 21.38], [-4.28, 2.47, 23.35], [-2.14, 3.71, 25.05], [-2.14, 1.24, 28.08], [-4.28, 2.47, 29.78], [-4.26, -0.0, 31.72], [-2.09, 1.2, 33.81], [-4.34, 2.52, 35.49], [-6.42, 3.71, 7.34], [-4.28, 4.95, 9.03], [-6.42, 6.18, 11.0], [-4.28, 7.42, 12.97], [-4.28, 4.94, 14.67], [-6.42, 6.18, 17.7], [-6.42, 3.71, 19.4], [-4.28, 4.94, 21.38], [-6.42, 6.18, 23.35], [-4.28, 7.42, 25.05], [-4.28, 4.94, 28.08], [-6.42, 6.18, 29.78], [-6.41, 3.74, 31.75], [-4.23, 4.94, 33.76], [-6.48, 6.25, 35.26], [-21.41, 0.0, 7.34], [-19.27, 1.24, 9.03], [-21.41, 2.47, 11.0], [-19.27, 3.71, 12.97], [-19.27, 1.24, 14.67], [-21.41, 2.47, 17.7], [-21.41, 0.0, 19.4], [-19.27, 1.24, 21.38], [0.0, 2.47, 23.35], [-19.27, 3.71, 25.05], [-19.27, 1.24, 28.08], [-21.41, 2.47, 29.78], [-0.01, -0.0, 31.83], [-19.3, 1.23, 33.78], [-0.02, 2.42, 35.52], [-2.14, 3.71, 7.34], [-21.41, 4.95, 9.03], [-2.14, 6.18, 11.0], [0.0, 7.42, 12.97], [0.0, 4.94, 14.67], [-2.14, 6.18, 17.7], [-2.14, 3.71, 19.4], [0.0, 4.94, 21.38], [-2.14, 6.18, 23.35], [0.0, 7.42, 25.05], [-21.41, 4.94, 28.08], [-2.14, 6.18, 29.78], [-2.12, 3.69, 31.81], [-0.05, 4.89, 33.81], [-2.11, 6.13, 35.52], [-1.17, 1.4, 56.67], [-3.34, 3.41, 56.4], [-9.1, 0.35, 56.59], [-9.49, 5.58, 54.54], [-3.4, 5.21, 54.8], [-10.87, 3.03, 54.65], [-1.58, 6.82, 54.67], [-4.73, 1.8, 54.27], [-8.77, 1.8, 54.72], [-5.41, 6.49, 55.0], [-7.11, 3.5, 54.78], [-3.52, 4.06, 52.68], [-8.71, 0.42, 52.74], [-0.98, 1.46, 52.28], [-6.27, 5.29, 52.34], [-9.19, 4.04, 51.75], [-3.83, 0.34, 51.75], [-2.95, 5.54, 49.83], [-9.26, 5.48, 49.83], [-1.75, 2.91, 49.83], [-11.01, 7.13, 49.83], [-8.31, 1.83, 49.83], [-3.91, 1.77, 49.83], [-7.1, 6.62, 49.83], [-5.65, 3.42, 49.83], [-9.19, 4.05, 47.91], [-3.84, 0.34, 47.91], [-0.96, 1.48, 47.39], [-6.31, 5.19, 47.39], [-3.42, 4.05, 46.88], [-8.77, 0.34, 46.88], [-9.65, 5.53, 44.96], [-3.36, 5.47, 44.95], [-10.86, 2.91, 44.95], [-1.6, 7.12, 44.95], [-4.29, 1.83, 44.96], [-8.71, 1.77, 44.95], [-5.51, 6.62, 44.95], [-6.96, 3.42, 44.95], [-3.37, 4.0, 43.04], [-8.82, 0.34, 43.05], [-0.97, 1.63, 42.41], [-6.27, 5.12, 42.5], [-9.25, 4.09, 42.09], [-3.66, 0.3, 42.13], [-2.43, 5.5, 40.54], [-9.22, 5.48, 40.12], [-1.94, 2.77, 39.69], [-10.9, 7.17, 40.01], [-8.54, 1.79, 40.26], [-3.9, 1.43, 40.02], [-7.1, 6.67, 40.12], [-5.77, 2.96, 40.27], [-8.95, 4.01, 38.26], [-3.94, 7.02, 38.43], [-6.06, 4.88, 38.18], [-11.88, 1.4, 56.67], [-14.04, 3.41, 56.4], [-19.8, 0.35, 56.59], [-20.19, 5.58, 54.54], [-14.11, 5.21, 54.8], [-0.17, 3.03, 54.65], [-12.29, 6.82, 54.67], [-15.44, 1.8, 54.27], [-19.48, 1.8, 54.72], [-16.12, 6.49, 55.0], [-17.82, 3.5, 54.78], [-14.23, 4.06, 52.68], [-19.42, 0.42, 52.74], [-11.68, 1.46, 52.28], [-16.97, 5.29, 52.34], [-19.89, 4.04, 51.75], [-14.54, 0.34, 51.75], [-13.66, 5.54, 49.83], [-19.96, 5.48, 49.83], [-12.45, 2.91, 49.83], [-0.3, 7.13, 49.83], [-19.01, 1.83, 49.83], [-14.61, 1.77, 49.83], [-17.81, 6.62, 49.83], [-16.36, 3.42, 49.83], [-19.89, 4.05, 47.91], [-14.54, 0.34, 47.91], [-11.66, 1.48, 47.39], [-17.01, 5.19, 47.39], [-14.12, 4.05, 46.88], [-19.48, 0.34, 46.88], [-20.35, 5.53, 44.96], [-14.06, 5.47, 44.95], [-0.16, 2.91, 44.95], [-12.31, 7.12, 44.95], [-15.0, 1.83, 44.96], [-19.41, 1.77, 44.95], [-16.22, 6.62, 44.95], [-17.66, 3.42, 44.95], [-14.11, 4.02, 43.04], [-19.51, 0.36, 43.03], [-11.7, 1.59, 42.46], [-16.98, 5.18, 42.5], [-20.01, 4.15, 42.04], [-14.47, 0.38, 42.11], [-13.34, 5.51, 40.47], [-19.89, 5.54, 40.06], [-12.5, 2.82, 39.78], [-0.11, 7.27, 39.92], [-19.08, 1.87, 40.28], [-14.54, 1.58, 40.02], [-17.77, 6.71, 40.09], [-16.32, 3.24, 40.1], [-19.65, 3.99, 38.24], [-14.66, 7.24, 38.39], [-16.87, 5.12, 37.94]], "largest_force_eV_per_A": 0.03}, "notes_on_the_results": {"warnings": ["Over the whole zone, and with spin–orbit coupling, HSE06 leaves Sb₂Te₃ next to no gap, so it has no band edges to line up.", "Sr₂SnS₄'s bare levels, and so the dipole, are those of its partly filled plane, and may be far from a real surface's. So may the line-up, where the crystals hardly bond."], "why_null": "Values of hse06_gap_eV, bare_ionisation_energy_eV, bare_electron_affinity_eV, valence_offset_eV, conduction_offset_eV and alignment that aren't known to be sound are left out."}, "run_times": ["structure search with the learned potential PET-MAD and D3 (262 atoms): 503 s on 16 vCPUs (AMD EPYC).", "r²SCAN+rVV10 potentials and edges of a bulk crystal in our DFT code, 2 runs (5 to 14 atoms): 5 to 10 s each on 16 vCPUs (AMD EPYC).", "HSE06 band edges of a bulk crystal in our DFT code, 2 runs (5 to 14 atoms): 10 to 14 s each on 16 vCPUs (AMD EPYC).", "r²SCAN+rVV10 relaxation of a slab in our DFT code (262 atoms): 1,571 s on 60 vCPUs (Intel Xeon).", "r²SCAN+rVV10 single point of a slab in our DFT code (262 atoms): 693 s on 60 vCPUs (Intel Xeon).", "r²SCAN+rVV10 relaxation of a slab in our DFT code, 2 runs (112 to 150 atoms): 259 to 402 s each on 16 vCPUs (Intel Xeon).", "r²SCAN+rVV10 single point of a slab in our DFT code, 2 runs (112 to 150 atoms): 149 to 1,506 s each on 16 vCPUs (Intel Xeon).", "r²SCAN+rVV10 relaxation of a slab in our DFT code, with no result as it stopped with an error, 2 runs: 424 to 1,419 s each on 16 vCPUs (AMD EPYC, Intel Xeon).", "HSE06 band edges of Sb₂Te₃, at listed points and over the zone, in our DFT code (5 atoms): 10 s on 16 vCPUs (AMD EPYC).", "HSE06 band edges of Sb₂Te₃ over the zone, without and with spin–orbit coupling, each started from r²SCAN, in our DFT code (5 atoms): 398 s on 16 vCPUs (Intel Xeon).", "HSE06 band edges of Sr₂SnS₄, at listed points and over the zone, in our DFT code (14 atoms): 22 s on 16 vCPUs (AMD EPYC)."]}